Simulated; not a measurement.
{"property": "how strain changes a point defect's energies", "host": "monoclinic HfO2", "formula": "HfO2", "defect": "Sn on a site of Hf paired with Sr on a site of Hf", "symbol": "Sn_Hf–Sr_Hf", "method": "Plane-wave PAW DFT, in a supercell of 144 sites with one k-point away from Γ, Gaussian smearing of 0.01 eV and no symmetry, at 0 K and without vibrations, dispersion or spin–orbit coupling. Each charge starts from its own lowest site, structure and spin, which a search of many sites, rebonded shapes and random moves had found in r²SCAN and HSE06, without strain and with an older build. HSE06 relaxed the atoms to 0.005 eV/Å without strain, and to 0.01 at each strain of the series. DD-r²SCAN and r²SCAN each moved the atoms again, without strain. Each method has its own lattice and elastic constants, and its cutoff's middle is 510 eV in HSE06, 570 eV in DD-r²SCAN and 570 eV in r²SCAN. DD-r²SCAN is a dielectric-dependent global hybrid on r²SCAN, whose 22.0% of exact exchange is the inverse of r²SCAN's optical permittivity. Each relaxed cell was searched for lower electronic states. A strained one starts from the unstrained structure and magnetic order, so another form may come lower under strain. Dipoles come from the stress less the perfect supercell's, averaged over the defect's own symmetry. Charged formation energies have Kumagai and Oba's correction, with r²SCAN's static permittivity and its slope in the strain. Their dipoles take the band edge's own slope, in place of the program's estimated offset.", "known_error": "Against measurements, and as a share of their mean size, HSE06 missed the volumes of 12 dopants in Si, Ge, GaAs and diamond by 20% on average, the pressure shifts of 16 levels in Si, Ge, GaAs and InP by 19%, and the traceless dipoles of 6 defects in Si and diamond by 26%, with every clear sign right. Most of those levels' shifts are largely the band's own. No other host was checked, and so no oxide or nitride.", "definitions": "Strain and stress are positive in tension. The conventional cell's a lies along x and its b in the plane of x and y, and tensors are listed as xx, yy, zz, yz, xz and xy. The elastic dipole is minus the formation energy's slope in the strain, with the atoms' chemical potentials fixed. The relaxation volume is that energy's slope in the pressure, where 1 Å³ is 6.24 meV/GPa. It's the crystal's change of volume at a fixed number of sites. An atom's listed neighbours are only its nearest, and may leave out bonds that are over about a tenth longer. A charged defect's values depend on where its electrons go, and have the Fermi level tied to the valence band's top unless they name the conduction band. Where a strain splits either edge, dipoles and slopes take its mean, while the series takes the highest valence state and the lowest conduction one. Under biaxial strain the crystal is a film on the named plane with a free face, and under uniaxial stress a bar along the named direction with free sides, both by linear elasticity. The values hold only for the printed form and its copies under the host's symmetry. Any form on an unlike site or along an unlike bond wasn't strained, though it can lie close in energy and have slopes of the other sign.", "notes": ["By the search it can also take the charge -4, 0 and +1, at which it wasn't strained."], "host_crystal": {"space_group": "P2_1/c", "a_b_c_Å": {"HSE06": [5.127, 5.174, 5.302], "DD-r²SCAN": [5.102, 5.164, 5.274], "r²SCAN": [5.113, 5.182, 5.295]}, "β_in_HSE06_degrees": 99.6, "volume_per_atom_Å3": {"HSE06": 11.56, "DD-r²SCAN": 11.42, "r²SCAN": 11.53}, "bulk_modulus_GPa": {"HSE06": 209, "DD-r²SCAN": 202, "r²SCAN": 195}, "elastic_constants_in_HSE06_GPa": {"C11": 358, "C12": 180, "C13": 107, "C15": 45, "C22": 421, "C23": 174, "C25": -9, "C33": 305, "C35": 2, "C44": 97, "C46": -11, "C55": 101, "C66": 141}, "band_gap_eV": {"HSE06": 5.72, "DD-r²SCAN": 6.59, "r²SCAN": 4.59}, "gap_under_pressure_meV_per_GPa": {"HSE06": 0.4, "DD-r²SCAN": 7.8, "r²SCAN": 5.4}, "dipole_to_add_per_unit_charge_for_the_conduction_band_in_HSE06_eV": [0.9, 1.7, -2.1, 0.0, -2.7, 0.0]}, "states": [{"charge": -2, "net_spin_μB": 0, "structure_in_HSE06": {"point_group_within_0.1_Å": "1", "in_words": "One Sn has 6 O at 1.95 to 2.14 Å, and lies 0.17 Å from a site of Hf, which in the perfect crystal has 7 neighbours at a mean 2.15 Å. One Sr has 7 O at 2.28 to 2.49 Å, and lies 0.15 Å from a site of Hf, which in the perfect crystal has 7 neighbours at a mean 2.15 Å. The host's other largest moves are O by 0.36 Å and O by 0.36 Å.", "nearest_atoms_Å": ["Sn -1.41 -1.30 0.25", "Sr 1.40 1.30 -0.25", "O -0.58 0.20 -0.68", "O 0.34 -2.29 0.47", "O -2.11 -2.55 -1.25", "O -2.51 -2.74 1.34", "O -0.65 -0.52 2.05", "O -2.98 -0.11 1.08", "O 0.26 3.12 0.48", "O 2.27 -0.22 1.29", "O 0.64 2.10 -2.37", "O 2.72 -0.28 -1.56", "O 3.17 2.60 -1.39", "O 2.69 2.54 1.47", "O -2.83 0.00 -1.70"]}, "Bader_charges_and_volumes_in_HSE06": "Sn +2.61 e and 9.7 Å³; Sr +1.59 e and 14.1 Å³; the perfect host's Hf +2.77 e and 9.8 Å³; the perfect host's O -1.39 e and 12.5 Å³", "elastic_dipole_eV": {"HSE06": [27.9, 17.4, 16.6, -0.5, 4.6, -5.8], "DD-r²SCAN": [28.9, 17.5, 17.8, -0.5, 4.7, -5.9], "r²SCAN": [28.2, 17.7, 17.0, -0.5, 4.8, -5.5]}, "relaxation_volume_Å3": {"HSE06": 15.7, "DD-r²SCAN": 16.9, "r²SCAN": 16.9}, "relaxation_volume_with_the_Fermi_level_at_the_conduction_band_Å3": {"HSE06": 15.6, "DD-r²SCAN": 14.4, "r²SCAN": 15.2}, "slopes_of_the_formation_energy": {"meV_per_%_of_biaxial_strain": {"(0 0 1)": {"HSE06": -285, "DD-r²SCAN": -280, "r²SCAN": -282}}, "meV_per_%_of_strain_under_uniaxial_stress": {"[1 0 0]": {"HSE06": -169, "DD-r²SCAN": -181, "r²SCAN": -173}}}}], "agreement_of_the_methods": "Each of the defect's volumes and slopes has 3 methods. Of the 4 that aren't close to zero, they agree on every sign, and their range is a median 7% of the largest size.", "series_in_HSE06": {"hydrostatic_pressure": {"volume_change_%": [-1.5, 0.0, 1.5], "pressure_GPa": [3.05, 0.0, -3.16], "band_gap_eV": [5.732, 5.718, 5.723], "charge_-2": {"change_in_formation_energy_meV": [311, 0, -300], "mean_distance_from_Sn_to_its_6_nearest_O_Å": [2.065, 2.069, 2.074], "mean_distance_from_Sr_to_its_7_nearest_O_Å": [2.374, 2.387, 2.401]}}, "biaxial_strain_on_(0 0 1)": {"strain_%": [-2.0, -1.0, 0.0, 1.0, 2.0], "stress_GPa": [-8.91, -4.41, 0.0, 4.24, 8.28], "volume_change_per_unit_strain": 1.08, "band_gap_eV": [5.882, 5.782, 5.718, 5.67, 5.63], "rise_of_the_valence_top_beyond_its_mean_slope_meV": [-37, -8, 0, -7, -28], "charge_-2": {"change_in_formation_energy_meV": [600, 293, 0, -277, -541], "mean_distance_from_Sn_to_its_6_nearest_O_Å": [2.051, 2.06, 2.069, 2.077, 2.085], "mean_distance_from_Sr_to_its_7_nearest_O_Å": [2.364, 2.375, 2.387, 2.399, 2.412]}}, "uniaxial_stress_along_[1 0 0]": {"strain_%": [-1.0, 0.0, 1.0], "stress_GPa": [-2.48, 0.0, 2.59], "volume_change_per_unit_strain": 0.49, "band_gap_eV": [5.737, 5.718, 5.7], "charge_-2": {"change_in_formation_energy_meV": [166, 0, -173], "mean_distance_from_Sn_to_its_6_nearest_O_Å": [2.068, 2.069, 2.07], "mean_distance_from_Sr_to_its_7_nearest_O_Å": [2.383, 2.387, 2.391]}}}, "run_times": ["HSE06 relaxation and search for lower states of the perfect supercell, in the DFT code (144 atoms): 42 s on one H200.", "HSE06 relaxation and search for lower states, in the DFT code (144 atoms): 43 s on one H100.", "HSE06 relaxations and searches for lower states under strain of the perfect supercell, in the DFT code, 2 runs (144 atoms): 76 to 92 s each on one H200.", "HSE06 relaxations and searches for lower states under strain of the perfect supercell, in the DFT code (144 atoms): 138 s on one H100.", "HSE06 relaxations and searches for lower states under strain, in the DFT code (144 atoms): 299 s on one H100.", "DD-r²SCAN relaxation and search for lower states of the perfect supercell, in the DFT code (144 atoms): 56 s on one H200.", "DD-r²SCAN relaxation and search for lower states, in the DFT code (144 atoms): 64 s on one H100.", "r²SCAN relaxation and search for lower states of the perfect supercell, in the DFT code (144 atoms): 178 s on 16 vCPUs (AMD EPYC).", "r²SCAN relaxation and search for lower states, in the DFT code (144 atoms): 250 s on 16 vCPUs (AMD EPYC 9755)."]}